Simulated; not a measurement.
{"material": "F-43m GaP(100) on C2/m As₂Te₃(001)", "family": "junctions of semiconductors and insulators", "design": {"substrate": "As2Te3", "film": "GaP", "fit": 1}, "method": "One abrupt interface between two stoichiometric slabs in vacuum, at 0 K, with the film strained to the substrate. Each crystal was relaxed beforehand in r²SCAN+rVV10 in VASP. The learned potential PET-MAD ranked its faces and endings, and with D3 chose the arrangement, and but for a ferromagnet set the film's thinning and inner displacements and each slab's far face, which DFT holds as they are. r²SCAN+rVV10 in our DFT code (PAW, 480 eV, dipole correction) relaxed up to 6 Å on each side of the interface, and the same atoms of each slab alone, for up to three pairs of endings. The values are those of the pair with the highest work of separation less what its two cuts cost in the potential. Band edges are those of the unstrained bulk crystals in HSE06, plus any spin–orbit shift from r²SCAN in VASP, lined up by the atoms' potentials in each slab's middle, and followed to the interface along any field there.", "check_against_measurements": {"summary": "The valence offsets were compared with published measurements on 103 pairs, whatever face was measured, and the conduction offsets on 40, many of them derived from measured gaps. They were 0.91 and 0.93 eV off (root mean square). Half of the valence offsets were within 0.38 eV, but 19 missed by over 1 eV, and the worst by 3.9 eV. Sorted afterwards, those with a face that is said to be made neutral by a partly filled plane, or with a warning of a field, did no better than predicting no change, and those with a gap of over 6 eV were about 1.2 eV off. The work and the dipole are unchecked. About a fifth of the library was added after this comparison: most of its magnets, ordered alloys and semimetals, every crystal of over 24 atoms, and those with Pr, Nd or a noble gas.", "properties": {"valence offset": {"bar": "missed, with a mean error in a change of 0.92 eV, against a bar of 0.35 and 1.76 for predicting no change", "least_change_taken_as_resolved": "0.95 eV"}, "conduction offset": {"bar": "missed, with a mean error in a change of 0.70 eV, against a bar of 0.35 and 1.42 for predicting no change", "least_change_taken_as_resolved": "0.95 eV"}}}, "warnings": ["Spin–orbit coupling may close or invert As₂Te₃'s gap, which these edges don't allow for, so they may be out by a few tenths of an eV.", "GaP's bare levels, and so the dipole, are those of its partly filled plane, and may be far from a real surface's.", "Nothing tests whether the two crystals would react, or whether this interface could be grown. Other faces, endings or oxygen contents can give very different values."], "caution": "Some of these results are doubtful; see the notes after them.", "substrate": {"formula": "As2Te3", "space_group": "C2/m", "lattice_lengths_A": [14.653, 4.022, 10.022], "face": "(001)", "cells_in_the_ending": 1, "outer_planes_before_relaxing": "As, Te at 1.0 Å, Te at 1.5 Å, As at 3.0 Å", "hse06_gap_eV": 0.67, "spin_orbit_coupling_included": true, "bare_ionisation_energy_eV": 4.89, "bare_electron_affinity_eV": 4.22}, "film": {"formula": "GaP", "space_group": "F-43m", "lattice_lengths_A": [5.434, 5.434, 5.434], "face": "(100)", "cells_in_the_ending": 2, "outer_planes_before_relaxing": "Ga, P₂ at 1.4 Å, Ga₂ at 2.7 Å", "hse06_gap_eV": 2.21, "spin_orbit_coupling_included": true, "bare_ionisation_energy_eV": 5.31, "bare_electron_affinity_eV": 3.09}, "fit": "6 cells of GaP(100) on 3 of As₂Te₃(001), with [011] along [1-10], in 88.4 Å² and 174 atoms; the film is strained by +2.8% and −2.9% in the plane and +0.2% along its normal", "values": {"valence_offset_eV": -0.44, "conduction_offset_eV": 1.11, "work_of_separation_J_per_m2": 0.63, "shortest_distance_across_A": 2.35, "interface_dipole_eV": -0.02, "alignment": "straddling (type I), with the lower conduction edge in As₂Te₃ and the higher valence edge in As₂Te₃"}, "standard_errors": {}, "definitions": {"valence_offset_eV": "The film's valence edge less the substrate's.", "conduction_offset_eV": "The film's conduction edge less the substrate's.", "work_of_separation_J_per_m2": "The energy to part the interface into two relaxed slabs, with the film still strained.", "shortest_distance_across_A": "The shortest distance between an atom of the substrate and one of the film.", "interface_dipole_eV": "How far joining raises the film's levels against the substrate's, from where a common vacuum level puts them."}, "search": ["the learned potential PET-MAD, with D3's dispersion, relaxed 32 placings of 2 pairs of endings, and has a work of separation of 0.65 J/m² for this one", "As₂Te₃ ends, before relaxing and in one cell of its face, in As, Te at 1.0 Å, Te at 1.5 Å, As at 3.0 Å", "GaP(100) is made neutral by a partly filled outer plane, and ends, before relaxing and in 2 cells of its face, in Ga, P₂ at 1.4 Å, Ga₂ at 2.7 Å"], "other_endings": ["in the same DFT with GaP ending in P, Ga₂ at 1.4 Å, P₂ at 2.7 Å, which ranks 0.11 J/m² behind: valence offset −0.53 eV, conduction offset +1.02 eV, dipole +1.11 eV and work of separation 0.89 J/m²"], "bonding": "shortest distance across 2.35 Å (P–As, the film's atom first); contacts within 1.17 times their covalent radii and 0.7 Å of both atoms' shortest: P–As 3.4 per nm² at 2.35–2.43 Å, Ga–As 2.3 per nm² at 2.45–2.58 Å, Ga–Te 3.4 per nm² at 2.62–2.65 Å", "structure": {"cell_A": [[2.011, 7.327, 0.0], [-12.065, 0.0, 0.0], [0.0, 0.0, 60.48]], "symbols": "As Te Te As Te Te As Te Te As As Te Te As Te Te As Te Te As As Te Te As Te Te As Te Te As As Te Te As Te Te As Te Te As As Te Te As Te Te As Te Te As As Te Te As Te Te As Te Te As As Te Te As Te Te As Te Te As As Te Te As Te Te As Te Te As As Te Te As Te Te As Te Te As Ga P P Ga Ga P P Ga Ga P P Ga Ga P P Ga Ga P P Ga Ga P P Ga Ga P P Ga Ga P P Ga Ga P P Ga Ga P P Ga Ga P P Ga Ga P P Ga Ga P P Ga Ga P P Ga Ga P P Ga Ga P P Ga Ga P P Ga Ga P P Ga Ga P P Ga Ga P P Ga Ga P P Ga", "substrate_atoms": 90, "positions_from_the_learned_potential_A": [[-6.02, 6.98, 6.51], [-8.04, 2.1, 7.36], [-8.03, 5.91, 7.95], [-6.04, 1.3, 9.33], [-6.03, 3.81, 10.42], [-8.04, 0.3, 11.08], [-8.04, 2.82, 12.17], [-8.04, 5.44, 13.63], [-6.03, 1.92, 14.11], [-6.03, 4.35, 15.13], [-8.04, 0.54, 16.39], [-8.04, 2.98, 17.41], [-8.04, 6.78, 17.88], [-6.03, 2.07, 19.34], [-6.03, 4.61, 20.43], [-8.04, 1.1, 21.08], [-8.04, 3.63, 22.16], [-8.04, 6.25, 23.62], [-6.03, 2.73, 24.1], [-6.03, 5.16, 25.12], [-8.04, 1.35, 26.38], [-8.04, 3.79, 27.4], [-6.03, 0.26, 27.87], [-6.03, 2.88, 29.33], [-5.96, 5.35, 30.51], [-8.08, 1.82, 30.96], [-7.92, 4.34, 32.15], [-7.74, 6.96, 33.49], [-6.09, 3.09, 33.93], [-6.9, 4.9, 35.56], [-2.0, 6.98, 6.51], [-4.02, 2.1, 7.36], [-4.01, 5.91, 7.95], [-2.01, 1.3, 9.33], [-2.01, 3.81, 10.42], [-4.02, 0.3, 11.08], [-4.02, 2.82, 12.17], [-4.02, 5.44, 13.63], [-2.01, 1.92, 14.11], [-2.01, 4.35, 15.13], [-4.02, 0.54, 16.39], [-4.02, 2.98, 17.41], [-4.02, 6.78, 17.88], [-2.01, 2.07, 19.34], [-2.01, 4.61, 20.43], [-4.02, 1.1, 21.08], [-4.02, 3.63, 22.16], [-4.02, 6.25, 23.62], [-2.01, 2.73, 24.1], [-2.01, 5.16, 25.12], [-4.02, 1.35, 26.38], [-4.02, 3.79, 27.4], [-2.01, 0.26, 27.87], [-2.01, 2.88, 29.33], [-2.08, 5.44, 30.41], [-4.02, 1.84, 31.01], [-4.11, 4.5, 32.49], [-4.27, 6.97, 33.81], [-1.98, 3.66, 34.5], [-1.58, 5.83, 36.03], [-10.04, 6.98, 6.51], [0.0, 2.1, 7.36], [0.01, 5.91, 7.95], [-10.06, 1.3, 9.33], [-10.05, 3.81, 10.42], [-0.0, 0.3, 11.08], [-0.0, 2.82, 12.17], [-0.0, 5.44, 13.63], [-10.05, 1.92, 14.11], [-10.05, 4.35, 15.13], [-0.0, 0.54, 16.39], [-0.0, 2.98, 17.41], [0.0, 6.78, 17.88], [-10.05, 2.07, 19.34], [-10.05, 4.61, 20.43], [-0.0, 1.1, 21.08], [-0.0, 3.63, 22.16], [-0.0, 6.25, 23.62], [-10.05, 2.73, 24.1], [-10.05, 5.16, 25.12], [-0.0, 1.35, 26.38], [-0.0, 3.79, 27.4], [-10.05, 0.26, 27.87], [-10.05, 2.88, 29.33], [-10.04, 5.43, 30.41], [0.02, 1.95, 31.04], [-0.01, 4.64, 31.98], [0.02, 7.27, 33.4], [-10.12, 3.49, 33.97], [-10.0, 6.27, 34.58], [-0.19, 3.12, 53.97], [-0.79, 1.04, 53.83], [-4.29, 2.77, 53.83], [-10.92, 0.68, 52.41], [-2.54, 1.9, 52.39], [-2.03, 3.73, 51.0], [-3.05, 0.06, 51.0], [-4.89, 0.68, 49.66], [0.81, 6.78, 49.67], [-0.7, 1.29, 48.28], [-4.39, 2.51, 48.28], [-1.54, 5.56, 46.94], [-2.54, 1.9, 46.94], [-2.04, 3.73, 45.56], [-3.05, 0.07, 45.56], [-0.2, 3.12, 44.22], [0.81, 6.78, 44.22], [-0.7, 1.29, 42.84], [-4.39, 2.51, 42.84], [-1.54, 5.53, 41.49], [-2.55, 1.87, 41.54], [-2.06, 3.66, 40.17], [-3.04, 0.06, 40.17], [-4.86, 0.67, 38.82], [-3.94, 4.11, 38.82], [-0.52, 1.21, 37.24], [-4.63, 2.42, 37.31], [-2.52, 2.04, 36.54], [-7.56, 5.57, 53.97], [-8.16, 3.48, 53.83], [0.4, 5.21, 53.83], [-6.23, 3.12, 52.41], [-9.91, 4.34, 52.39], [-9.41, 6.17, 51.0], [-10.43, 2.51, 51.0], [-0.2, 3.12, 49.66], [-8.57, 1.9, 49.67], [-8.07, 3.73, 48.28], [0.3, 4.95, 48.28], [-10.92, 0.68, 46.94], [-9.92, 4.34, 46.94], [-9.41, 6.17, 45.56], [-10.42, 2.51, 45.56], [-7.57, 5.56, 44.22], [-8.58, 1.9, 44.22], [-8.07, 3.73, 42.84], [0.3, 4.95, 42.84], [-10.91, 0.73, 41.48], [-9.9, 4.38, 41.48], [-9.41, 6.23, 40.12], [-10.37, 2.55, 40.06], [-0.27, 2.98, 38.79], [0.81, 6.91, 38.79], [-8.07, 3.93, 37.42], [0.07, 5.0, 37.55], [-10.08, 4.45, 36.39], [-4.88, 0.68, 53.97], [-3.47, 5.92, 53.83], [-8.98, 0.32, 53.83], [-1.54, 5.56, 52.41], [-5.22, 6.78, 52.39], [-6.72, 1.29, 51.0], [-5.73, 4.95, 51.0], [-7.57, 5.56, 49.66], [-3.88, 4.34, 49.67], [-3.38, 6.17, 48.28], [-9.08, 0.07, 48.28], [-6.23, 3.12, 46.94], [-5.22, 6.78, 46.94], [-6.73, 1.29, 45.56], [-5.73, 4.95, 45.56], [-4.89, 0.68, 44.22], [-3.88, 4.34, 44.22], [-3.38, 6.17, 42.84], [-9.08, 0.07, 42.84], [-6.23, 3.14, 41.49], [-5.22, 6.78, 41.49], [-6.71, 1.3, 40.14], [-5.75, 4.96, 40.11], [-7.53, 5.8, 38.76], [-8.49, 1.87, 38.69], [-3.35, 6.01, 37.58], [-9.11, 0.21, 37.22], [-5.19, 6.58, 36.26]], "relaxed_positions_A": [[-6.02, 6.98, 6.51], [-8.04, 2.1, 7.36], [-8.03, 5.91, 7.95], [-6.04, 1.3, 9.33], [-6.03, 3.81, 10.42], [-8.04, 0.3, 11.08], [-8.04, 2.82, 12.17], [-8.04, 5.44, 13.63], [-6.03, 1.92, 14.11], [-6.03, 4.35, 15.13], [-8.04, 0.54, 16.39], [-8.04, 2.98, 17.41], [-8.04, 6.78, 17.88], [-6.03, 2.07, 19.34], [-6.03, 4.61, 20.43], [-8.04, 1.1, 21.08], [-8.04, 3.63, 22.16], [-8.04, 6.25, 23.62], [-6.03, 2.73, 24.1], [-6.03, 5.16, 25.12], [-8.04, 1.35, 26.38], [-8.04, 3.79, 27.4], [-6.03, 0.26, 27.87], [-6.03, 2.88, 29.33], [-6.0, 5.31, 30.57], [-8.07, 1.77, 30.96], [-7.94, 4.18, 32.21], [-7.6, 6.72, 33.78], [-6.08, 2.97, 33.95], [-6.62, 4.86, 35.64], [-2.0, 6.98, 6.51], [-4.02, 2.1, 7.36], [-4.01, 5.91, 7.95], [-2.01, 1.3, 9.33], [-2.01, 3.81, 10.42], [-4.02, 0.3, 11.08], [-4.02, 2.82, 12.17], [-4.02, 5.44, 13.63], [-2.01, 1.92, 14.11], [-2.01, 4.35, 15.13], [-4.02, 0.54, 16.39], [-4.02, 2.98, 17.41], [-4.02, 6.78, 17.88], [-2.01, 2.07, 19.34], [-2.01, 4.61, 20.43], [-4.02, 1.1, 21.08], [-4.02, 3.63, 22.16], [-4.02, 6.25, 23.62], [-2.01, 2.73, 24.1], [-2.01, 5.16, 25.12], [-4.02, 1.35, 26.38], [-4.02, 3.79, 27.4], [-2.01, 0.26, 27.87], [-2.01, 2.88, 29.33], [-2.09, 5.42, 30.44], [-4.0, 1.84, 31.05], [-4.14, 4.32, 32.38], [-4.48, 6.92, 33.88], [-1.98, 3.75, 34.58], [-1.56, 5.89, 36.14], [-10.04, 6.98, 6.51], [0.0, 2.1, 7.36], [0.01, 5.91, 7.95], [-10.06, 1.3, 9.33], [-10.05, 3.81, 10.42], [-0.0, 0.3, 11.08], [0.0, 2.82, 12.17], [0.0, 5.44, 13.63], [-10.05, 1.92, 14.11], [-10.05, 4.35, 15.13], [0.0, 0.54, 16.39], [0.0, 2.98, 17.41], [0.0, 6.78, 17.88], [-10.05, 2.07, 19.34], [-10.05, 4.61, 20.43], [0.0, 1.1, 21.08], [0.0, 3.63, 22.16], [0.0, 6.25, 23.62], [-10.05, 2.73, 24.1], [-10.05, 5.16, 25.12], [0.0, 1.35, 26.38], [0.0, 3.79, 27.4], [-10.05, 0.26, 27.87], [-10.05, 2.88, 29.33], [-9.98, 5.44, 30.41], [0.03, 1.99, 31.05], [0.02, 4.69, 31.95], [0.03, 7.28, 33.35], [-10.18, 3.44, 34.03], [-10.07, 6.15, 34.58], [-0.2, 3.21, 54.07], [-0.8, 1.13, 53.93], [-4.3, 2.86, 53.93], [-10.93, 0.77, 52.51], [-2.55, 1.99, 52.48], [-2.04, 3.82, 51.1], [-3.06, 0.15, 51.1], [-4.89, 0.77, 49.75], [0.8, 6.87, 49.76], [-0.71, 1.38, 48.38], [-4.39, 2.6, 48.38], [-1.55, 5.65, 47.04], [-2.55, 1.99, 47.04], [-2.05, 3.82, 45.66], [-3.05, 0.16, 45.66], [-0.2, 3.21, 44.31], [0.8, 6.87, 44.31], [-0.71, 1.38, 42.94], [-4.39, 2.6, 42.94], [-1.56, 5.61, 41.59], [-2.56, 1.95, 41.64], [-2.08, 3.74, 40.26], [-3.05, 0.14, 40.26], [-4.86, 0.78, 38.91], [-3.96, 4.21, 38.92], [-0.56, 1.28, 37.31], [-4.65, 2.55, 37.38], [-2.54, 2.17, 36.62], [-7.57, 5.65, 54.07], [-8.17, 3.57, 53.93], [0.39, 5.3, 53.93], [-6.24, 3.21, 52.51], [-9.92, 4.43, 52.48], [-9.41, 6.26, 51.1], [-10.43, 2.59, 51.1], [-0.2, 3.21, 49.75], [-8.58, 1.99, 49.76], [-8.08, 3.82, 48.38], [0.3, 5.04, 48.38], [-10.93, 0.77, 47.04], [-9.92, 4.43, 47.04], [-9.42, 6.26, 45.66], [-10.43, 2.6, 45.66], [-7.58, 5.65, 44.31], [-8.58, 1.99, 44.31], [-8.08, 3.82, 42.94], [0.3, 5.04, 42.94], [-10.91, 0.8, 41.57], [-9.91, 4.45, 41.56], [-9.42, 6.31, 40.18], [-10.38, 2.64, 40.14], [-0.3, 3.02, 38.88], [0.79, 6.98, 38.86], [-8.09, 4.07, 37.4], [0.05, 5.03, 37.66], [-10.14, 4.56, 36.44], [-4.89, 0.77, 54.07], [-3.48, 6.01, 53.93], [-8.99, 0.41, 53.93], [-1.54, 5.65, 52.51], [-5.23, 6.87, 52.48], [-6.73, 1.38, 51.1], [-5.74, 5.04, 51.1], [-7.58, 5.65, 49.75], [-3.89, 4.43, 49.76], [-3.39, 6.26, 48.38], [-9.09, 0.16, 48.38], [-6.24, 3.21, 47.04], [-5.23, 6.87, 47.04], [-6.74, 1.38, 45.66], [-5.74, 5.04, 45.66], [-4.9, 0.77, 44.31], [-3.89, 4.43, 44.31], [-3.39, 6.26, 42.94], [-9.09, 0.16, 42.94], [-6.24, 3.22, 41.59], [-5.23, 6.87, 41.58], [-6.73, 1.39, 40.21], [-5.77, 5.05, 40.19], [-7.53, 5.9, 38.81], [-8.5, 1.98, 38.77], [-3.33, 6.11, 37.68], [-9.13, 0.34, 37.28], [-5.13, 6.81, 36.42]], "largest_force_eV_per_A": 0.062}, "notes_on_the_results": {"known_limit": "The crystals have begun to react or mix, which the values include, where atoms have lost at least half of their shortest bonds to their own crystal and are bonded to the other: 1 As of As₂Te₃ (from Te to P). Where a line on other endings gives only their values, their warnings weren't printed. Such an ending may have a field, charge in its bands, next to no gap or rearranged atoms, as about half of those in a test of junctions did. Our DFT code often warns that a k-mesh, which is shifted off Γ, lacks the crystal's symmetry. For 107 bulk crystals with that warning, the HSE06 gaps were within 0.1 eV of VASP's. Its effect on the slabs is untested.", "warnings": ["The interface has rearranged, moving an atom of As in As₂Te₃ by 1.4 Å. The work includes that, and another search could end elsewhere."]}, "run_times": ["structure search with the learned potential PET-MAD and D3 (174 atoms): 340 s on 16 vCPUs (AMD EPYC).", "r²SCAN+rVV10 potentials and edges of a bulk crystal in our DFT code, 2 runs (2 to 10 atoms): 3 to 6 s each on 16 vCPUs (AMD EPYC).", "HSE06 band edges of a bulk crystal in our DFT code, 2 runs (2 to 10 atoms): 8 to 19 s each on 16 vCPUs (AMD EPYC, Intel Xeon).", "r²SCAN+rVV10 relaxation of a slab in our DFT code, 5 runs (84 to 174 atoms): 43 to 1,366 s each on 16 vCPUs (AMD EPYC, Intel Xeon).", "r²SCAN+rVV10 single point of a slab in our DFT code, 5 runs (84 to 174 atoms): 32 to 480 s each on 16 vCPUs (AMD EPYC)."]}